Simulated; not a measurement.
{"reaction": "Sn(N(CH3)2)4 + HCl → Sn(N(CH3)2)3Cl + HN(CH3)2", "what": "Protolysis in the gas: the Cl of HCl takes the place of N(CH3)2 on Sn, and that leaves with its H.", "about": "One reaction of two uncharged molecules in the gas. The first is a precursor for atomic layer or chemical vapour deposition, a fragment of one or the product of its earlier exchanges, and the other a co-reactant, etchant, by-product or radical that it may meet. Such reactions run where doses overlap, and are only analogues of those on a surface. The reaction was listed by rule, so the same pair may react faster in another way, and its molecules may never have been made. Each is taken as a monomer, though some, such as BH3 and many of Al's, dimerise. Formulas show which atoms are joined, and no multiple bonds.", "method": {"program": "PySCF 2.15.1, in Gaussian basis sets with density fitting. Elements beyond Kr have scalar-relativistic core potentials, and lighter ones no relativity.", "search": "The learned potential OrbMol-v2 searched each molecule's shapes, conformers and spins. It sought the path from random guesses with the bonds half made, and by drawing the free molecules together, and followed each saddle down on both sides. Isomers of one complex are taken to interconvert freely.", "structures": "The lowest few forms of each molecule and the lowest path's saddles were relaxed in ωB97X-D3(BJ), in def2-TZVP with def2-SVP on C and H. So were that path's intermediates, and the reactants' complex and the deepest one where the potential binds them by over 34 kJ/mol, in one whole spin. That functional also gave the harmonic vibrations (by finite differences), the dipoles, the Mayer bond orders and the Hirshfeld charges, whose free atoms are spherical, spin-restricted Hartree–Fock ones.", "energies": "Single points on those structures in def2-TZVPD, with no counterpoise correction. ωB97M-V is the main method, and each molecule has the spin that is lowest in it. Open shells are unrestricted, and so is a singlet saddle, pair's complex or molecule with a partly filled d shell, where ωB97X-D3(BJ) finds that lower. Those states were tested for stability only in that functional, from which the others start. The d⁰ molecules of Cr, Ru and Os were tested too, unless a doubt says otherwise, but are taken as open shells only where all four functionals prefer that by 8 kJ/mol or more, since exact exchange favours it. Other singlet molecules are restricted and untested. r²SCAN has no exact exchange, and usually puts barriers too low. Spin–orbit coupling is left out, but for the levels of free O, OH and halogen atoms, which are from separate first-order PBE0 runs in our DFT code.", "thermal_terms": "Ideal gases at 1 bar, of rigid rotors with unscaled harmonic vibrations, each in one conformer. The entropy of modes under about 100 cm⁻¹ is damped by Grimme's formula. All the methods share these terms.", "rates": "Transition-state theory from the free reactants over each saddle, with Eckart's tunnelling. That is in series with their meeting, as hard spheres 5 Å across, and with the products' parting, by detailed balance with such a meeting (or for a single product, with its falling apart at kT/h). They're forward rates, in the limit of high pressure, with any complex in a steady state. An error of 10 kJ/mol changes one eightfold at 300 °C. The shared entropies' error can be tenfold too, and isn't in the spread."}, "known_errors": ["Against measurements on small molecules, ωB97M-V missed three of our five marks. Its reaction enthalpies are off by 7 kJ/mol on average (8%) in 27 cases with no transition metal, which passed, and by 20 (24%) in 14 with one, which missed. Its 16 rates of abstraction are off threefold on average, which passed. Its 12 other rates are off twentyfold, and their changes between like cases by 106%, which missed. The worst are its only two of transition metals: Ti(NMe2)4 with NH3 is ten million times too slow, for no known reason, and Fe(CO)4 with H2, which changes spin, 20,000 times too fast. Its 20 activation energies are off by 7 kJ/mol (42%), which missed. In that order CCSD(T), which lacks that Ti case, is off by 6%, 16%, elevenfold, eightfold and 21%. Four more cases have no calculated rate. Nearly all the rates are of silanes and germanes, and none is of Mo, W, Ru, Rh or Ir, nor of an exchange between centres, a silylation, an addition to an oxo or a transfer of O.", "In 47 random cases with a rate, most of them small, a separate search from other random starts gave one over ten times higher in 1 (2%), by 300,000 times, and over ten times lower in 2.", "DFT refines only the potential's lowest saddle for a stage, unless that fails. "], "molecules": {"Sn(N(CH3)2)4": {"spin": "singlet", "reacting_bonds": ["Sn–N 2.01 Å, order 0.87"], "charges_e": ["Sn +0.66"], "dipole_D": 0.01, "symmetry_number": 4}, "HCl": {"spin": "singlet", "reacting_bonds": ["H–Cl 1.28 Å, order 0.99"], "dipole_D": 1.26, "symmetry_number": 1}, "Sn(N(CH3)2)3Cl": {"spin": "singlet", "reacting_bonds": ["Sn–Cl 2.35 Å, order 0.95"], "charges_e": ["Sn +0.64"], "dipole_D": 1.66, "symmetry_number": 3}, "HN(CH3)2": {"spin": "singlet", "reacting_bonds": ["H–N 1.01 Å, order 0.98"], "dipole_D": 1.07, "symmetry_number": 1}}, "reaction_enthalpy_at_298_K_kJ_mol": {"ωB97M-V": -96.8, "PW6B95-D3(BJ)": -101.3, "PBE0-D3(BJ)": -101.9, "r²SCAN-D4": -103.2, "range": "6.4 kJ/mol, 6% of their mean size", "signs": "agree"}, "of_which_zero_point_kJ_mol": 14.9, "reaction_entropy_at_298_K_J_mol_K": 35.5, "ωB97M-V_reaction_free_energy_at_1_bar_kJ_mol": {"100 °C": -110.5, "200 °C": -114.5, "300 °C": -118.4, "400 °C": -122.2}, "paths": [{"whole_spin": "singlet", "tries": 76, "path": "The lowest found. A lower one may exist.", "stages": [{"no_barrier": "On the potential the free reactants can fall together into the products' complex with no barrier. ωB97X-D3(BJ) single points at 20 places on that approach, from +5 to -139 kJ/mol over those molecules in their lowest spins, show none over 4 kJ/mol, though one between two of them wouldn't show, and that functional and basis tend to bind more than ωB97M-V does."}], "lowest_complexes_found": [{"what": "the products' complex", "enthalpy_over_the_free_reactants_at_298_K_kJ_mol": {"ωB97M-V": -131.9, "PW6B95-D3(BJ)": -131.2, "PBE0-D3(BJ)": -131.0, "r²SCAN-D4": -135.4, "range": "4.4 kJ/mol, 3% of their mean size", "signs": "agree"}, "entropy_at_298_K_J_mol_K": -142.1, "parting": ["Sn–N 2.47 Å, order 0.35", "H–Cl 2.98 Å, order 0.00"], "forming": ["Sn–Cl 2.38 Å, order 0.92", "H–N 1.01 Å, order 0.95"], "charge_on_the_first_reactants_atoms_e": 0.12}]}], "rates": {"no_saddle": "The methods enter only by the reaction's free energy, so their agreement says nothing of the rate's error.", "°C": [100, 200, 300, 400], "log10_rate_constant_cm3_per_molecule_and_s": {"hard spheres": [-9.4, -9.4, -9.3, -9.3]}, "ωB97M-V_log10_chance_per_collision": [0.0, 0.0, 0.0, 0.0], "ωB97M-V_limited_at_300_°C_by": "the reactants' meeting, so this is only a ceiling, and the need to line up can make the real rate far lower"}, "run_times": ["search over shapes, conformers and spins, with the learned potential OrbMol-v2, 2 runs (29 to 37 atoms): 84 to 261 s each on 16 vCPUs (AMD EPYC).", "ωB97X-D3(BJ) relaxations and vibrations, and single points in four functionals, in PySCF, 2 runs (29 to 37 atoms): 2,858 to 5,681 s each on 16 vCPUs (AMD EPYC).", "search over shapes, conformers and spins, with the learned potential OrbMol-v2, 2 runs (2 to 10 atoms): 10 to 25 s each on 4 vCPUs (AMD EPYC).", "ωB97X-D3(BJ) relaxations and vibrations, and single points in four functionals, in PySCF, 2 runs (2 to 10 atoms): 8 to 95 s each on 4 vCPUs (AMD EPYC).", "search for a reaction's path, with the learned potential OrbMol-v2 (39 atoms): 3,657 s on 16 vCPUs (AMD EPYC).", "ωB97X-D3(BJ) single points along a path, in PySCF (39 atoms): 949 s on 32 vCPUs (AMD EPYC).", "ωB97X-D3(BJ) relaxation of a complex, its vibrations, and single points in four functionals, in PySCF (39 atoms): 4,765 s on 32 vCPUs (Intel Xeon)."]}